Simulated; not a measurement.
{"film": "amorphous InGaZnO₄ (cooled at 3 K/ps)", "defect": "one added F", "series": "Added F atoms in amorphous InGaZnO₄ (cooled at 3 K/ps), from site to site", "method": "Plane-wave PAW DFT in our DFT code, at the one k-point (¼, ¼, ¼) and at the film's own fixed lattice. r²SCAN found the structures, with the middle of a smooth cutoff at 330 eV in the searches and then at 540 eV. HSE06, DD-PBE0 and HISS are single points at those structures, at 510 eV. DD-PBE0 has 1/ε∞ = 0.275 of exact exchange, by the film's calculated ε∞, and HISS is a double range-separated hybrid. An even number of electrons was relaxed without spin, and then tested for a lower magnetic state in r²SCAN, but not in the hybrids. \"HSE06, relaxed\" is no single point, but has each structure converged again in HSE06. At each charge DFT relaxed starting structures about the site. Where a first round of those gave a form of the wanted sort, with an even number of electrons, a learned potential proposed more. The lowest form of that sort was taken, which needn't be the lowest in the cell. Where hops were searched, it then settled, step by step, into any lower minimum that it reaches with its charge kept, either over less than 0.2 eV or, if that minimum is no hop away, by a way no higher than its lowest hop. The film wasn't annealed about it. Only the ion F⁻ was searched, between the film's atoms or in the place of an O that it pushes out. The first starts lay within about 3.5 Å of the chosen O, and were followed wherever they relaxed to. A hop moves the defect by over 1.5 Å, or changes which anions are bonded to each other. It keeps its charge all the way, and in r²SCAN has a barrier back of at least 0.15 eV. Ways on which the charge leaves for a band weren't aimed at, and don't count. A move of under 2.5 Å counts only if the ion both loses a metal and gains one. Changing places with an O was hardly searched. A hop may only cross the void that it's in, and leaving that can take several times as much, so the lowest doesn't show how mobile it is. A hop's barrier is r²SCAN's highest saddle over the start, with no zero-point energy or correction for images. Where it has several, those within 0.1 eV of that one were tested too, and some lower ones, as where its prefactor is large. Its rate adds the waiting time over any of them that lengthens the wait by a quarter or more in some method. An untested one may still be the slowest. A rate is along that one way, and counts no time in any minimum but the start. A hop's end may fall further. A single hop may be undone, so these aren't the activation energies of diffusion. Climbing-image nudged elastic bands (NEBs) ran towards the likeliest neighbouring minima. A saddle was sought at each hump, and any that converged was relaxed down both sides, until saddles, or NEBs with no hump, joined the two ends, or a few rounds had run. The lowest hops found are given, with each sort of end in turn. Rates are from harmonic transition-state theory with quantum modes and no thermal expansion, times Skodje and Truhlar's tunnelling factor for a parabolic barrier. A prefactor is one saddle's rate divided by exp(−barrier/kT), so it includes the zero-point energy, which the barrier leaves out. Every method's rate has r²SCAN's prefactor, in which any other mode within 15 cm⁻¹ of zero counts as 15. The modes are the whole cell's, at the lower cutoff. Structures and charges are r²SCAN's. A way that was still unjoined after a few rounds of NEBs was dropped, unless those put it under every joined hop, in which case more were run. In, Ga and Zn count as bonded to O, F or N within 2.65, 2.35 and 2.5 Å, and to Cl within 0.35 more. Two anions are bonded within 2.1 Å, or 2.3 with Cl. A metal's count of O leaves out an added O₂. Its bond to O is broken or made if it passes that length by 0.15 Å on both sides.", "film's_making": "The film is modelled by 8 cubic, periodic and stoichiometric cells of 168 atoms, with no surface and no hydrogen of their own. A learned potential cooled each from a melt, at 3 K/ps from 1,900 to 700 K, at no pressure. r²SCAN relaxed the cells to zero pressure, though a cube keeps a shear stress of about 1 GPa, and aged them: it put a vacancy (neutral, and +2) or a proton at each O, or a hydride beside each metal atom, relaxed, undid that and relaxed again, and kept any form that was over 0.04 eV lower with no O–O or metal–metal bond. A wider search can still find lower ones. A sputtered or ALD film isn't made so, and its structure may differ.", "known_errors": "At 14 sites of seven such defects in two compositions, r²SCAN's search was repeated with about twice the starts and paths. Two, of F and Cl in an O's place, found lower starts and hadn't ended. Of the others' 14 lowest barriers, eight stayed within 0.05 eV, and six fell, by 3 to 23%, so a lower hop is often missed. Converged again in cells four times as large, in r²SCAN at the lower cutoff, 13 barriers moved by 0.06 eV (root mean square; 4% of their mean), and one of them by about 20%. Another, which moves 26 atoms, didn't converge there. At the same structures, 94 r²SCAN barriers, none of them O₂'s, differed in VASP by 0.05 eV (root mean square; 4% of their mean), and the oxide ion's by 9%. Against the RPA at the same structures, 131 barriers of F, Cl, N₂ and the oxide ion differed by 8% in r²SCAN, 4% in HSE06, 5% in DD-PBE0 and 14% in HISS (root mean squares, over their mean of 1.3 eV). These defects' prefactors weren't tested, and nor was the harmonic approximation.", "lab_check": "We know of no measured barrier or rate that is surely this defect's, so these values are unchecked.", "cell": {"atoms": "In24 Ga24 Zn24 O96", "side_Å": 12.76, "film's_density_g/cm³": 5.88}, "site": "cell 4, site 88, an O that was chosen at random, apart from its cell's others", "charges": [{"charge": "−1", "start": {"it_is": "a fluoride ion", "its_anions": [{"atom": "F", "its_metals_(and_how_many_O_each_has)": "Zn at 1.91 Å (3 O), Ga at 2.09 Å (4 O)", "Bader_charge_e": -0.8}]}, "search": "67 relaxations at neighbouring places, 68 NEBs and 56 saddles, some of which may be the same", "hops": [{"hop": "F moves to another place", "its_move_Å": 2.55, "its_metals": {"kept": "Zn", "lost": "Ga", "gained": "In"}, "saddles_on_the_way": 4, "at_the_highest": "a rearrangement on the way", "film's_change": {"furthest_move": "F by 2.55 Å", "move_over_0.5_Å": "1 F, 5 O, 4 Zn and 2 Ga", "bonds_broken": "1 In–O, 2 Ga–O and 5 Zn–O", "bonds_made": "1 Ga–O and 6 Zn–O"}, "saddle": {"its_unstable_mode_moves_most": "O", "its_anions": [{"atom": "F", "its_metals_(and_how_many_O_each_has)": "Zn at 1.91 Å (3 O), In at 2.18 Å (6 O)", "Bader_charge_e": -0.8}], "moving_O's_metals": "In at 2.01 Å (5 O), In at 2.05 Å (6 O)", "atoms_within_3.5_Å_of_the_moving_O_xyz": "O 0.00 0.00 0.00; In -0.41 -1.46 1.31; In 1.31 1.48 0.56; F -1.30 -1.29 -1.65; Zn 0.52 -1.53 -2.18; Zn -2.36 1.52 -0.35; O 2.76 -0.06 1.05; O 0.18 3.03 -0.56; O 0.39 1.73 2.53; O -1.77 1.58 -2.13; O -1.79 -2.84 0.59; O 2.41 -1.73 -1.69; O 2.85 1.41 -1.24; O 0.76 -1.45 3.08", "imaginary_wavenumber_cm⁻¹": 102}, "end": {"it_is": "a fluoride ion", "its_anions": [{"atom": "F", "its_metals_(and_how_many_O_each_has)": "Zn at 2.00 Å (4 O), In at 2.11 Å (6 O)", "Bader_charge_e": -0.8}]}, "end_over_the_start_eV": {"r²SCAN": 0.97, "HSE06": 0.98, "DD-PBE0": 0.98, "HISS": 0.96, "HSE06, relaxed": 0.98}, "barrier_eV": {"r²SCAN": 1.16, "HSE06": 1.16, "DD-PBE0": 1.15, "HISS": 1.1, "HSE06, relaxed": 1.15}, "barrier's_range_across_methods": {"eV": 0.06, "percent_of_their_mean": 5}, "zero-point_change_eV": 0.02, "rates": {"100 °C": {"prefactor_THz": 22.0, "log10_of_the_rate_per_second": {"r²SCAN": -2.3, "HSE06": -2.3, "DD-PBE0": -2.2, "HISS": -1.5, "HSE06, relaxed": -2.3}, "range_in_decades": 0.8}, "250 °C": {"prefactor_THz": 29.0, "log10_of_the_rate_per_second": {"r²SCAN": 2.3, "HSE06": 2.3, "DD-PBE0": 2.4, "HISS": 2.9, "HSE06, relaxed": 2.3}, "range_in_decades": 0.6}, "400 °C": {"prefactor_THz": 32.0, "log10_of_the_rate_per_second": {"r²SCAN": 4.8, "HSE06": 4.8, "DD-PBE0": 4.9, "HISS": 5.3, "HSE06, relaxed": 4.9}, "range_in_decades": 0.4}}}, {"hop": "F moves to another place", "its_move_Å": 3.01, "its_metals": {"kept": "none", "lost": "GaZn", "gained": "In2Ga"}, "saddles_on_the_way": 2, "film's_change": {"furthest_move": "F by 3.01 Å", "move_over_0.5_Å": "1 F, 5 Zn and 3 O", "bonds_broken": "1 In–O, 1 Ga–O and 6 Zn–O", "bonds_made": "7 Zn–O"}, "saddle": {"its_unstable_mode_moves_most": "F", "its_anions": [{"atom": "F", "its_metals_(and_how_many_O_each_has)": "In at 2.27 Å (5 O), Ga at 2.28 Å (4 O), Zn at 2.38 Å (5 O), In at 2.61 Å (6 O)", "Bader_charge_e": -0.82}], "atoms_within_3.5_Å_of_the_moving_F_xyz": "F 0.00 0.00 0.00; In 2.00 -1.03 0.27; Ga -1.72 -0.54 -1.39; O -1.45 -1.84 -0.09; Zn -1.19 -0.92 1.84; O 2.13 1.03 -0.38; In 1.14 0.76 -2.21; O -2.27 1.09 -0.76; Ga 1.36 2.19 0.77; O 1.01 -1.21 2.22; O -0.31 2.78 0.35; O -0.51 -0.58 -2.77; O 1.44 -2.94 -0.35", "imaginary_wavenumber_cm⁻¹": 151}, "end": {"it_is": "a fluoride ion", "its_anions": [{"atom": "F", "its_metals_(and_how_many_O_each_has)": "Ga at 2.08 Å (4 O), In at 2.14 Å (6 O), In at 2.27 Å (5 O)", "Bader_charge_e": -0.8}]}, "end_over_the_start_eV": {"r²SCAN": 1.66, "HSE06": 1.75, "DD-PBE0": 1.77, "HISS": 1.86, "HSE06, relaxed": 1.75}, "barrier_eV": {"r²SCAN": 1.83, "HSE06": 1.9, "DD-PBE0": 1.92, "HISS": 2.03, "HSE06, relaxed": 1.9}, "barrier's_range_across_methods": {"eV": 0.19, "percent_of_their_mean": 10}, "zero-point_change_eV": -0.03, "rates": {"100 °C": {"prefactor_THz": 99.0, "log10_of_the_rate_per_second": {"r²SCAN": -10.8, "HSE06": -11.7, "DD-PBE0": -12.0, "HISS": -13.4, "HSE06, relaxed": -11.7}, "range_in_decades": 2.6}, "250 °C": {"prefactor_THz": 100.0, "log10_of_the_rate_per_second": {"r²SCAN": -3.7, "HSE06": -4.3, "DD-PBE0": -4.5, "HISS": -5.5, "HSE06, relaxed": -4.3}, "range_in_decades": 1.9}, "400 °C": {"prefactor_THz": 100.0, "log10_of_the_rate_per_second": {"r²SCAN": 0.3, "HSE06": -0.2, "DD-PBE0": -0.4, "HISS": -1.2, "HSE06, relaxed": -0.2}, "range_in_decades": 1.4}}}], "barriers_of_the_other_hops_that_were_found,_in_r²SCAN_at_the_lower_cutoff_eV": [1.85, 1.86, 2.14, 2.17, 2.44, 2.81], "notes": ["While its hops were searched, it settled 0.28 eV under the first search's lowest form, in r²SCAN, and they start from there."]}], "note_on_the_runs": "A run of rough relaxations has up to four, with the time of all and the steps of the longest.", "run_times": ["rough r²SCAN relaxations of a search, in our DFT code, 19 runs (169 atoms): 167 to 2,222 s each on 4 vCPUs (AMD EPYC, AMD EPYC 9755, Intel Xeon).", "rough r²SCAN bands, with their saddles and descents, in our DFT code, 68 runs (169 atoms): 237 to 5,811 s each on 4 vCPUs (AMD EPYC, AMD EPYC 9755, Intel Xeon).", "r²SCAN saddle search and single point, in our DFT code, 2 runs (169 atoms): 312 to 456 s each on 8 vCPUs (AMD EPYC 9755, Intel Xeon).", "single points in HSE06, DD-PBE0, HISS, with the search for lower states, in our DFT code, 4 runs (169 atoms): 42 to 67 s each on one H100.", "HSE06 saddle search and single point, in our DFT code, 2 runs (169 atoms): 39 to 41 s each on one H100.", "r²SCAN relaxation and single point, in our DFT code, 2 runs (169 atoms): 273 to 500 s each on 8 vCPUs (AMD EPYC 9755, Intel Xeon).", "HSE06 relaxation and single point, in our DFT code, 2 runs (169 atoms): 23 to 27 s each on one H100.", "the whole cell's rough r²SCAN force constants, by finite differences, in our DFT code, 3 runs (169 atoms): 198 to 235 s each on one H100."]}